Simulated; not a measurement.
{"formula": "FrAsS3", "space_group": "Immm", "property": "effective masses", "method": {"name": "r²SCAN+rVV10 without spin–orbit coupling or phonons, as the bare bands' conductivity masses, averaged over each edge's carriers at 300 K", "program": "The DFT code and BoltzTraP2 26.3.1", "known_error": "In our tests against HSE06 with spin–orbit coupling, r²SCAN's mean masses were 8% off for the electrons of 12 semiconductors and 13% off for the holes of nine, which were mostly too light."}, "notes": ["A carrier's mass is the harmonic mean over directions.", "The distance to the next band is the least at one k-point, among the states within 0.1 eV of the edge.", "Coordinates of k are in the reciprocal axes of the conventional cell.", "The remaining notes are on the crystal's structure and ground state.", "Nearly all the compounds of Fr from which the hull is built are copies of like elements' compounds, so a missing competing phase is likelier than usual.", "The gap in r²SCAN+rVV10 is typically 20 to 30% too narrow, by our tests."], "structure": {"cell": {"a": 7.317, "b": 8.806, "c": 9.851}, "sites": [["Fr", "4g", 0, 0.2641, 0], ["As", "4i", 0, 0, 0.34], ["S", "4h", 0, 0.1878, 0.5], ["S", "8m", 0.247, 0, 0.2321]], "relaxed_in": "r²SCAN+rVV10", "starting_structure": "a guess, made by putting other elements into another crystal's structure, with its cell estimated from like compounds, by learned potentials and a fit to DFT's volumes"}, "values": {"electron_mass_mₑ": 1.3, "electron_masses_by_direction_mₑ": {"along a": 0.89, "along b": 1.3, "along c": 2.5}, "electron_density_of_states_mass_mₑ": 1.6, "effective_density_of_conduction_states_at_300_K_per_cm3": 5.3e+19, "conduction_bottom_at": "Γ", "distance_to_the_next_conduction_band_eV": 0.39, "hole_mass_mₑ": 1.7, "hole_masses_by_direction_mₑ": {"along a": 0.75, "along c": 3.4, "along b": 8.8}, "hole_density_of_states_mass_mₑ": 3.9, "effective_density_of_valence_states_at_300_K_per_cm3": 2e+20, "valence_top_at": "near k = (0, 0, 0.25)", "distance_to_the_next_valence_band_eV": 0.07}, "ground_state": {"method": "r²SCAN+rVV10", "program": "dft", "energy_above_hull_meV_per_atom": 32, "magnetic_order": "none"}, "run_times": {"this_property": ["r²SCAN+rVV10 single point with band energies, 2 runs (10 atoms, 32 k-points): 38 s (bands at 38 k-points) and 42 s (bands at 1 k-point) on 4 vCPUs (Intel Xeon).", "r²SCAN+rVV10 single point with band energies, 4 runs (10 atoms, 32 k-points): from 25 s (bands at 190 k-points) to 40 s (bands at 320 k-points) on 16 vCPUs (Intel Xeon), summing to 2.0 min.", "BoltzTraP2, band interpolation and Boltzmann transport (10 atoms, 7 bands, 426 irreducible k-points): 5 s on 4 vCPUs (AMD EPYC).", "Together these used 38 vCPU-minutes."]}}